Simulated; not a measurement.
{"subject": "Segregation of F to the Σ3 (111)[1-10] symmetric tilt boundary of W (bcc)", "series": ["Guests at the Σ3 (111)[1-10] symmetric tilt boundary of W (bcc), in which the guest changes", "F at the grain boundaries of W (bcc), in which the boundary changes", "F at the Σ3 (111)[1-10] symmetric tilt boundary of bcc metals, in which the host changes"], "method": "Plane-wave PAW r²SCAN, at a cutoff of 570 eV, with no spin–orbit coupling, zero-point energy or entropy. The periodic cell has 120 sites and one guest for every 0.70 nm² of the boundary, 9.0 Å from its images. Its size is fixed, and its second boundary, whose atoms are held, is 14.1 Å away. The learned potential PET-MAD proposed forms at the boundary from 51 starts. r²SCAN relaxed 11 of those forms, mostly the likeliest to be lowest. The perfect crystal, in a cell of 128 sites, was searched likewise. The starts had the guest both on sites and in holes, and an atom that it replaces goes to the perfect crystal. A guest beside a vacancy wasn't tried, and a large one may lie lower there. Relaxations ran to 0.015 eV/Å, looser than the program's default, on 6 k-points with a Gaussian smearing of 0.25 eV. Each energy is a single point on 30 k-points, at a smearing of 0.15 eV, with a search for lower electronic states, extrapolated to no smearing. In those the program solves a few k-points and interpolates to the rest, which isn't its default, and the search's trials take a coarser mesh. The other cells' meshes are about as dense. The other methods are such single points on r²SCAN's lowest structures, scaled to their own volume of W: PBEsol (510 eV, lengths × 0.9952) and RPBE (510 eV, lengths × 1.0091). Neighbours are an element's atoms up to 1.25 times as far as its nearest. A segregation energy is a form's energy less that of the guest's lowest form in the perfect crystal, so a negative one means that the boundary binds it. Whether the guest would dissolve or precipitate isn't tested.", "known_errors": "In our tests on 14 cases in metals, twice the area moved the lowest segregation energy by 0.04 eV on average (6% of the mean size, and at most 0.20 eV), and the change in the work of separation by 0.05 eV on average (5% of the mean size, and at most 0.39 eV). Harder searches on other potentials found a form over 0.05 eV lower, in the bulk or at the boundary, in none of 40 random cases, and on the faces in 1 of 40.", "lab_check": "This sort missed its lab check, of segregation energies in metals. Differences between guests' enthalpies in one metal were off by 0.43 eV, or 139% of their measured size. The median of three of our higher-energy boundaries stood for a polycrystal. Ours is the lowest site's energy at 0 K, while a measurement is made hot, and averages over many sites.", "clean_boundary": {"method": "r²SCAN", "crystal": "bcc", "sigma": 3, "disorientation_deg": 60.0, "energy_J_m2": 2.584, "excess_volume_A": 0.36, "work_of_separation_J_m2": 5.09, "roomiest_hole_radius_A": 2.16, "roomiest_hole_radius_in_the_bulk_A": 1.77, "repeat_in_coincidence_cells": 1, "found_by": "A search of 3,312 trials on interatomic potentials, ranked by the learned PET-MAD, varied the grains' slide, the boundary's number of atoms and its repeat, at the crystal's composition. r²SCAN relaxed the lowest candidates, and this is the lowest of those that ended soundly, or the simplest that ties with it. Another form lies within 3% of its energy."}, "in_the_perfect_crystal": [{"form": "in place of W", "r²SCAN": {"site_without_the_guest": {"neighbours": "14 W at a mean 2.92 Å", "Voronoi_volume_A3": 15.9}, "guest_off_that_site_A": 1.06, "guest_to_neighbours_A": {"W": [2.19, 2.34, 2.34, 2.34, 2.34]}, "guest_Voronoi_volume_A3": 14.9, "largest_move_of_the_host_A": 0.08, "guest_Bader_charge_e": -0.79}}, {"form": "interstitial", "r²SCAN": {"nearest_site_of_the_clean_cell_A": 1.77, "guest_to_neighbours_A": {"W": [2.01, 2.01, 2.02, 2.02]}, "guest_Voronoi_volume_A3": 10.8, "largest_move_of_the_host_A": 0.25, "guest_Bader_charge_e": -0.84, "above_the_lowest_eV": 0.59}}], "at_the_boundary": [{"form": "interstitial, on the plane", "such_places_per_nm2": 17.25, "r²SCAN": {"nearest_site_of_the_clean_cell_A": 2.15, "guest_to_neighbours_A": {"W": [2.25, 2.25, 2.25, 2.25, 2.33, 2.56]}, "guest_Voronoi_volume_A3": 12.7, "largest_move_of_the_host_A": 0.16, "guest_Bader_charge_e": -0.82, "segregation_energy_eV": -3.06}}, {"form": "interstitial, 2.8 Å from the plane", "such_places_per_nm2": 34.49, "r²SCAN": {"nearest_site_of_the_clean_cell_A": 1.09, "guest_to_neighbours_A": {"W": [2.19, 2.21, 2.29, 2.36, 2.37, 2.54]}, "guest_Voronoi_volume_A3": 12.7, "largest_move_of_the_host_A": 1.36, "guest_Bader_charge_e": -0.83, "segregation_energy_eV": -2.84}}, {"form": "off its site, 0.5 Å from the plane, with one W site (the tightest) left empty 1.6 Å away", "such_places_per_nm2": 11.5, "r²SCAN": {"site_without_the_guest": {"neighbours": "11 W at a mean 2.82 Å", "Voronoi_volume_A3": 16.0}, "guest_off_that_site_A": 1.55, "guest_to_neighbours_A": {"W": [2.09, 2.12, 2.35, 2.36]}, "guest_Voronoi_volume_A3": 15.2, "largest_move_of_the_host_A": 0.37, "guest_Bader_charge_e": -0.82, "segregation_energy_eV": -2.45}}], "lowest_form": {"segregation_energy_eV": {"r²SCAN": -3.06, "PBEsol": -2.79, "RPBE": -2.6}, "agreement": "The methods agree on the sign. In r²SCAN, PBEsol and RPBE the boundary binds the guest. They span 0.46 eV, or 15% of the largest."}, "cohesion": {"method": "The cell is parted at the weakest cut that was found for the clean boundary (others may be as weak) by 13 Å of vacuum, with a dipole correction, and relaxed. The change in the work of separation is the guest's energy on the faces less that in its lowest form at the boundary (Rice and Wang's measure), so a positive one strengthens it and a negative one embrittles it. This is ideal brittle parting, with no plasticity, and it matters only as far as the guest gathers there. r²SCAN relaxed 3 of the potential's forms on the faces.", "lab_check": "This sort passed its lab check, of the sign of a guest's effect on cohesion in metals. Most of those measurements are loose, and the size of the change is unchecked.", "with_the_guest_in_its_lowest_form_on_or_just_under_either_face": {"form": "added, 2.0 Å beyond the outermost plane of a face", "r²SCAN": {"guest_to_neighbours_A": {"W": [1.87]}, "largest_move_of_the_host_A": 0.18, "guest_Bader_charge_e": -0.67, "change_in_work_function_eV": 0.57, "segregation_energy_eV": -6.81}, "change_in_work_of_separation_eV_per_guest": {"r²SCAN": -3.76, "PBEsol": -3.83, "RPBE": -4.12}, "at_this_coverage": {"r²SCAN": {"J_m2": -0.87, "percent_of_the_clean_work": -17.0}}, "agreement": "The methods agree on the sign. In r²SCAN, PBEsol and RPBE it lowers the work of separation of the boundary. They span 0.36 eV, or 9% of the largest."}, "with_the_guest_left_where_that_cut_finds_it": {"form": "added, 1.4 Å beyond the outermost plane of a face", "r²SCAN": {"guest_to_neighbours_A": {"W": [2.06, 2.22]}, "largest_move_of_the_host_A": 0.09, "guest_Bader_charge_e": -0.74, "change_in_work_function_eV": 0.08, "segregation_energy_eV": -6.49}, "change_in_work_of_separation_eV_per_guest": {"r²SCAN": -3.43, "PBEsol": -3.43, "RPBE": -3.63}, "at_this_coverage": {"r²SCAN": {"J_m2": -0.79, "percent_of_the_clean_work": -15.5}}, "agreement": "The methods agree on the sign. In r²SCAN, PBEsol and RPBE it lowers the work of this parting, which isn't the easiest. They span 0.20 eV, or 6% of the largest."}}, "structure": {"about": "The lowest form at the boundary, relaxed in r²SCAN, in Å, from the guest outwards. The boundary is normal to z.", "cell": [[8.963, 0.0, 0.0], [4.482, 7.762, 0.0], [0.0, 0.0, 28.16]], "atoms": "F 0.00 0.00 0.00; W 0.13 -0.87 -2.07; W 0.13 -0.87 2.07; W 0.13 1.85 1.27; W 0.13 1.85 -1.27; W -2.27 0.51 0.00; W 2.51 0.54 0.00; W -2.14 -2.12 -1.25; W -2.14 -2.12 1.25; W 0.12 -3.34 0.00; W 2.38 -2.10 1.25; W 2.38 -2.10 -1.25; W -2.11 0.50 -2.92; W -2.11 0.50 2.91; W 2.36 0.50 2.91; W 2.37 0.50 -2.91; W -2.11 3.08 -2.02; W -2.11 3.09 2.02; W 0.13 1.78 3.87; W 0.13 1.78 -3.87; W 2.36 3.08 2.02; W 2.36 3.08 -2.02; W 0.13 -3.39 2.93; W 0.13 -3.39 -2.93; W 0.12 -0.80 4.78; W 0.13 -0.80 -4.78; W -4.35 -0.80 -2.03; W -4.36 -0.80 2.03; W -2.11 -2.09 -3.88; W -2.12 -2.09 3.88; W 2.37 -2.09 3.88; W 2.37 -2.09 -3.88; W 4.61 1.80 1.25; W 4.61 1.80 -1.25; W -4.36 -3.37 0.00; W -2.11 3.08 -4.76; W -2.12 3.08 4.76; W -2.11 0.50 -5.67; W -2.12 0.50 5.67; W 2.37 3.08 4.76; W 2.37 3.08 -4.76; W 2.37 0.50 5.67; W 2.37 0.50 -5.67; W -4.36 -3.38 -2.93; W -4.36 -3.38 2.93; W 4.61 1.79 3.88; W 4.61 1.79 -3.88; W -4.36 -0.80 -4.76; W -4.36 -0.80 4.76; W 0.13 -3.39 -5.68; W 0.13 -3.39 5.68; W 0.13 1.79 -6.60; W 0.13 1.79 6.60; W -2.12 -2.09 -6.60; W -2.12 -2.09 6.60; W 2.37 -2.09 6.60; W 2.37 -2.09 -6.60; W 0.13 -0.80 7.51; W 0.13 -0.80 -7.51; W -4.35 -3.39 -5.67; W -4.36 -3.39 5.67; W 4.61 1.79 6.60; W 4.61 1.79 -6.60; W -2.11 3.08 -7.50; W -2.11 3.08 7.50; W 2.37 3.08 7.50; W 2.37 3.08 -7.50; W -2.11 0.49 -8.43; W -2.12 0.49 8.43; W -4.35 -0.80 -7.50; W -4.36 -0.80 7.50; W 2.37 0.49 8.43; W 2.37 0.49 -8.43; W 0.13 -3.39 -8.43; W 0.13 -3.39 8.43; W 0.13 1.79 9.34; W 0.13 1.79 -9.34; W -2.11 -2.09 -9.34; W -2.12 -2.09 9.34; W 2.37 -2.09 9.34; W 2.37 -2.09 -9.34; W -4.35 -3.39 -8.43; W -4.36 -3.39 8.43; W 0.13 -0.80 -10.23; W 0.13 -0.80 10.23; W 4.61 1.79 9.34; W 4.61 1.79 -9.34; W -2.11 3.08 -10.22; W -2.11 3.08 10.22; W 2.37 3.08 10.22; W 2.37 3.08 -10.22; W -4.36 -0.80 -10.22; W -4.36 -0.80 10.22; W -2.12 0.50 11.18; W -2.11 0.50 -11.19; W 2.37 0.50 -11.18; W 2.37 0.50 11.18; W 0.13 -3.38 -11.18; W 0.13 -3.38 11.18; W 0.13 1.79 -12.08; W 0.13 1.79 12.08; W -2.11 -2.09 -12.08; W -2.11 -2.09 12.08; W -4.36 -3.38 -11.18; W -4.36 -3.38 11.18; W 2.37 -2.09 -12.08; W 2.37 -2.09 12.08; W 0.13 -0.79 -12.84; W 0.13 -0.79 12.84; W 4.61 1.79 -12.08; W 4.61 1.79 12.08; W -2.11 3.09 -12.84; W -2.11 3.09 12.84; W 2.37 3.09 -12.84; W 2.37 3.09 12.84; W -4.36 -0.79 -12.84; W -4.36 -0.79 12.84; W -2.11 0.50 -14.08; W 2.37 0.50 -14.08; W 0.13 -3.38 -14.08; W -4.36 -3.38 -14.08"}, "run_times": ["relaxations with the learned potential PET-MAD, which propose the guest's sites, 4 runs (120 to 128 atoms): 52 to 271 s each on 16 vCPUs (AMD EPYC, Intel Xeon).", "r²SCAN relaxation, 19 runs (120 to 129 atoms): 159 to 1,199 s each on 8 vCPUs (AMD EPYC, Intel Xeon).", "r²SCAN single point, with a search for lower electronic states, in the DFT code (128 atoms): 39 s on one H200.", "r²SCAN single point, with a search for lower electronic states, in the DFT code, 3 runs (120 to 129 atoms): 396 to 1,055 s each on 16 vCPUs (AMD EPYC).", "PBEsol stresses of the perfect crystal, for its lattice, in the DFT code (1 atoms): 4 s on 16 vCPUs (AMD EPYC).", "PBEsol single point, with a search for lower electronic states, in the DFT code, 2 runs (128 atoms): 17 to 18 s each on one H200.", "RPBE stresses of the perfect crystal, for its lattice, in the DFT code (1 atoms): 5 s on 16 vCPUs (AMD EPYC).", "RPBE single point, with a search for lower electronic states, in the DFT code, 2 runs (128 atoms): 18 s each on one H200.", "r²SCAN single point, with a search for lower electronic states, in the DFT code, 6 runs (120 to 121 atoms): 55 to 99 s each on one H100.", "PBEsol single point, with a search for lower electronic states, in the DFT code, 5 runs (120 to 121 atoms): 26 to 49 s each on one H100.", "RPBE single point, with a search for lower electronic states, in the DFT code, 5 runs (120 to 121 atoms): 27 to 49 s each on one H100.", "r²SCAN relaxation, 6 runs (119 to 121 atoms): 17 to 23 s each on one H100."]}